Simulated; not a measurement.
{"property": "wetting of a surface by a metal: the energies of its first pseudomorphic layers", "metal": "Al", "substrate": "bare ZrN(100)", "series": ["Whole layers on bare ZrN(100), by the metal", "Whole layers of Al, by the substrate"], "slab": "The slab was cut from the bulk crystal, with 8 atomic layers. The lowest 2 are held at the bulk's places. Its cell has 16 atoms. ", "method": "Plane-wave PAW DFT, with a dipole correction, a 15×15 k-mesh and 0.15 eV of Gaussian smearing, from which the energies are extrapolated to none. r²SCAN+rVV10 (cutoff 510 eV) chose the structures. PBEsol (510 eV), rev-vdW-DF2 (510 eV) and RPBE (510 eV) relaxed those again wherever they give a value, with no wider search. All are on r²SCAN+rVV10's lattice. In the DFT code each final energy had a search for lower electronic states with collinear spins, which doesn't try every magnetic order. There is no spin–orbit, zero-point or thermal term, and no vibrations were calculated. The free atom is in each method's lowest state, which needn't be the real atom's.", "search": "Each layer has one atom in the face's smallest cell. It was relaxed from several symmetric places on each of the lowest stacks so far. Each method then relaxed the best again from a shifted start with no symmetry, while the other places may be saddles. The face's smallest cell allows nothing with a longer period, such as a slightly denser or looser layer, a dislocation, a ripple, or an alloy or antiferromagnetic order within a layer, any of which could lie lower. The clean face is unreconstructed too, which favours wetting where the real one reconstructs.", "definitions": "A layer's energy is the best stack's with it less the best without it, for each atom, over the unstrained bulk metal. If the first is negative, a whole layer is lower than large islands on this bare surface, so the metal wets it in equilibrium. If it's positive, this pseudomorphic layer alone doesn't wet.", "known_errors": "This method missed our own mark against measurements. In r²SCAN+rVV10 the first layer's sign gave the observed growth in 29 of 35 pairs, and wrongly said 'wets' in 1 and 'does not wet' in 5, while guessing that metals alone are wetted gets 29. Most of the latter misses are cobalt's. Real growth needn't be in equilibrium, and no nitride or carbide was among those pairs. On twelve of their own faces, metals' layers, which should be zero, were within 0.04 eV of it (about 1% of their cohesive energies). The smallest cell can hold a layer that isn't stable. ", "layers'_energies_over_the_bulk_metal_eV": {"layer 1": {"r²SCAN+rVV10": 0.0, "PBEsol": 0.06, "rev-vdW-DF2": -0.03, "RPBE": 0.19}, "layer 2": {"r²SCAN+rVV10": 0.2, "PBEsol": 0.13, "rev-vdW-DF2": 0.13, "RPBE": 0.17}, "layer 3": {"r²SCAN+rVV10": 0.17, "PBEsol": 0.18, "rev-vdW-DF2": 0.19, "RPBE": 0.2}}, "agreement_on_the_sign": {"layer 1": "too close to tell, as a value is within 0.04 eV of zero", "layer 2": "all 4 methods agree", "layer 3": "all 4 methods agree"}, "first_layer's_change_of_the_surface_energy_J_per_m2": {"r²SCAN+rVV10": 0.0, "PBEsol": 0.1, "rev-vdW-DF2": -0.04, "RPBE": 0.29}, "first_layer's_binding_against_free_atoms_eV": {"r²SCAN+rVV10": 3.74, "PBEsol": 3.75, "rev-vdW-DF2": 3.38, "RPBE": 2.97}, "free_atom's_unpaired_electrons": {"r²SCAN+rVV10": 1.0, "PBEsol": 1.0, "rev-vdW-DF2": 1.0, "RPBE": 1.0}, "bulk_metal_cohesive_energy_eV": {"r²SCAN+rVV10": 3.74, "PBEsol": 3.81, "rev-vdW-DF2": 3.35, "RPBE": 3.16}, "in_r²SCAN+rVV10": {"surface_cell_ang": [[2.693, -1.795], [1.795, 2.693]], "bulk_metal": "fcc, with a = 3.990 Å", "principal_strains_of_the_layers_percent": {"against its own fcc (100)": [14.7, 14.7], "against bcc (100) at the same volume per atom": [2.2, 2.2]}, "clean_slab": {"work_function_eV": 2.23}, "with 1 layer": {"neighbours_beneath_from_the_first_layer_up": ["1 N at 2.01 Å, and straight above N at a depth of 2.01 Å"], "top_layer's_other_places_over_this_one_eV": {"2 Zr at 3.19 Å and 2 N at 3.27 Å": 1.05, "1 Zr at 3.10 Å, and straight above Zr at a depth of 3.10 Å": 1.18}, "bader_charges_from_the_first_layer_up_e": [0.28], "Hirshfeld_moments_from_the_first_layer_up_muB": [0.0], "work_function_eV": 3.34, "atoms_ang": ["Zr 0.000 0.000 2.000", "N 2.244 0.449 2.000", "N 0.000 0.000 4.289", "Zr 2.244 0.449 4.289", "Zr 0.000 0.000 6.590", "N 2.244 0.449 6.583", "N 0.000 0.000 8.871", "Zr 2.244 0.449 8.873", "Zr 0.000 0.000 11.168", "N 2.244 0.449 11.158", "N 0.000 0.000 13.443", "Zr 2.244 0.449 13.443", "Zr 0.000 0.000 15.711", "N 2.244 0.449 15.808", "Zr 2.244 0.449 18.114", "N 0.000 0.000 17.922", "Al 0.000 0.000 19.937"]}, "with 2 layers": {"neighbours_beneath_from_the_first_layer_up": ["1 N at 1.97 Å, and straight above N at a depth of 1.97 Å", "4 Al at 2.72 Å, and straight above Zr at a depth of 3.46 Å"], "bader_charges_from_the_first_layer_up_e": [0.35, 0.04], "Hirshfeld_moments_from_the_first_layer_up_muB": [0.0, 0.0], "work_function_eV": 4.3, "atoms_ang": ["Zr 0.000 0.000 2.000", "N 2.244 0.449 2.000", "N 0.000 0.000 4.289", "Zr 2.244 0.449 4.289", "Zr 0.000 0.000 6.573", "N 2.244 0.449 6.596", "N 0.000 0.000 8.842", "Zr 2.244 0.449 8.893", "Zr 0.000 0.000 11.142", "N 2.244 0.449 11.170", "N 0.000 0.000 13.441", "Zr 2.244 0.449 13.433", "Zr 0.000 0.000 15.742", "N 2.244 0.449 15.728", "Zr 2.244 0.449 17.990", "N 0.000 0.000 18.011", "Al 0.000 0.000 19.980", "Al 2.244 0.449 21.449"]}, "with 3 layers": {"neighbours_beneath_from_the_first_layer_up": ["1 N at 1.97 Å, and straight above N at a depth of 1.97 Å", "4 Al at 2.70 Å, and straight above Zr at a depth of 3.31 Å", "4 Al at 2.77 Å and 1 Al at 2.99 Å, and straight above Al at a depth of 2.99 Å"], "bader_charges_from_the_first_layer_up_e": [0.29, 0.02, 0.04], "Hirshfeld_moments_from_the_first_layer_up_muB": [0.0, 0.0, 0.0], "work_function_eV": 4.42, "atoms_ang": ["Zr 0.000 0.000 2.000", "N 2.244 0.449 2.000", "N 0.000 0.000 4.289", "Zr 2.244 0.449 4.289", "Zr 0.000 0.000 6.584", "N 2.244 0.449 6.587", "N 0.000 0.000 8.856", "Zr 2.244 0.449 8.882", "Zr 0.000 0.000 11.148", "N 2.244 0.449 11.172", "N 0.000 0.000 13.438", "Zr 2.244 0.449 13.450", "Zr 0.000 0.000 15.733", "N 2.244 0.449 15.763", "Zr 2.244 0.449 18.055", "N 0.000 0.000 17.972", "Al 0.000 0.000 19.944", "Al 2.245 0.449 21.369", "Al 4.489 0.898 22.930"]}}, "run_times": ["r²SCAN+rVV10 relaxation of a clean slab (16 atoms): 335 s on 16 vCPUs (Intel Xeon).", "r²SCAN+rVV10 relaxation of whole layers, with the search for lower states, in the DFT code, 6 runs (17 to 18 atoms): 330 to 1,257 s each on 8 vCPUs (AMD EPYC, Intel Xeon).", "r²SCAN+rVV10 relaxation of whole layers from a shifted start, with no symmetry, in the DFT code, 4 runs (17 to 18 atoms): 85 to 160 s each on 8 vCPUs (AMD EPYC).", "PBEsol relaxation of a clean slab (16 atoms): 60 s on 16 vCPUs (Intel Xeon).", "PBEsol relaxation of whole layers, with the search for lower states, in the DFT code, 3 runs (17 to 19 atoms): 70 to 142 s each on 16 vCPUs (AMD EPYC, Intel Xeon).", "PBEsol relaxation of whole layers from a shifted start, with no symmetry, in the DFT code, 3 runs (17 to 19 atoms): 38 to 132 s each on 16 vCPUs (AMD EPYC, Intel Xeon).", "rev-vdW-DF2 relaxation of a clean slab (16 atoms): 21 s on 16 vCPUs (AMD EPYC).", "rev-vdW-DF2 relaxation of whole layers, with the search for lower states, in the DFT code, 3 runs (17 to 19 atoms): 60 to 160 s each on 16 vCPUs (AMD EPYC, Intel Xeon).", "rev-vdW-DF2 relaxation of whole layers from a shifted start, with no symmetry, in the DFT code, 3 runs (17 to 19 atoms): 68 to 108 s each on 16 vCPUs (Intel Xeon).", "RPBE relaxation of a clean slab (16 atoms): 52 s on 16 vCPUs (Intel Xeon).", "RPBE relaxation of whole layers, with the search for lower states, in the DFT code, 3 runs (17 to 19 atoms): 65 to 129 s each on 16 vCPUs (AMD EPYC, Intel Xeon).", "RPBE relaxation of whole layers from a shifted start, with no symmetry, in the DFT code, 3 runs (17 to 19 atoms): 62 to 105 s each on 16 vCPUs (Intel Xeon).", "r²SCAN+rVV10 relaxation of whole layers, with the search for lower states, in the DFT code, 2 runs (19 atoms): 220 to 280 s each on 16 vCPUs (AMD EPYC).", "r²SCAN+rVV10 relaxation of whole layers from a shifted start, with no symmetry, in the DFT code, 3 runs (19 atoms): 89 to 159 s each on 16 vCPUs (AMD EPYC, Intel Xeon).", "r²SCAN+rVV10 single point of a clean slab, with the search for lower states, in the DFT code (16 atoms): 161 s on 16 vCPUs (AMD EPYC).", "r²SCAN+rVV10 states of a free atom in the DFT code (1 atoms): 249 s on 8 vCPUs (AMD EPYC).", "r²SCAN+rVV10 relaxation of a bulk metal in the DFT code (1 atoms): 8 s on 8 vCPUs (AMD EPYC).", "PBEsol single point of a clean slab, with the search for lower states, in the DFT code (16 atoms): 219 s on 16 vCPUs (Intel Xeon).", "PBEsol states of a free atom in the DFT code (1 atoms): 78 s on 8 vCPUs (AMD EPYC).", "PBEsol relaxation of a bulk metal in the DFT code (1 atoms): 6 s on 8 vCPUs (AMD EPYC).", "rev-vdW-DF2 single point of a clean slab, with the search for lower states, in the DFT code (16 atoms): 340 s on 16 vCPUs (Intel Xeon).", "rev-vdW-DF2 states of a free atom in the DFT code (1 atoms): 164 s on 8 vCPUs (AMD EPYC).", "rev-vdW-DF2 relaxation of a bulk metal in the DFT code (1 atoms): 9 s on 8 vCPUs (AMD EPYC).", "RPBE single point of a clean slab, with the search for lower states, in the DFT code (16 atoms): 247 s on 16 vCPUs (Intel Xeon).", "RPBE states of a free atom in the DFT code (1 atoms): 42 s on 8 vCPUs (AMD EPYC).", "RPBE relaxation of a bulk metal in the DFT code (1 atoms): 9 s on 8 vCPUs (AMD EPYC)."]}